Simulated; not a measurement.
{"material": "Pm-3m LaB₆(111) on P6₃mc ZnO(11-20)", "family": "metals on semiconductors and insulators", "design": {"substrate": "ZnO", "film": "LaB6", "fit": 1}, "method": "One abrupt interface between two stoichiometric slabs in vacuum, at 0 K, with the film strained to the substrate. Indices are on the axes of each space group's standard setting. Each crystal was relaxed beforehand in r²SCAN+rVV10 in VASP. The learned potential PET-MAD ranked its faces and endings, and with D3 chose the arrangement, and but for magnetic metals and some other magnets set the film's thinning and inner displacements and each slab's far face, which DFT holds as they are. r²SCAN+rVV10 in our DFT code (PAW, 480 eV, dipole correction) relaxed up to 6 Å on each side of the interface, and the same atoms of each slab alone, for up to three pairs of endings. The values are those of the pair with the highest work of separation less the cost of its two cuts, which is the potential's less what the bare slabs gain in DFT. Band edges are those of the unstrained bulk crystals in HSE06, plus any spin–orbit shift from r²SCAN in VASP, lined up by the atoms' potentials in each slab's middle, and followed to the interface along any field there.", "check_against_measurements": {"summary": "The barriers were compared with published measurements on 249 pairs, whatever face was measured and with a pair's two barriers related by its measured gap, and were 0.45 eV off for electrons and 0.53 for holes (root mean square), with the largest misses on wide gaps. Their differences between two substrates under one metal beat predicting none, though for electrons only narrowly without the gaps of over 5 eV, but those between two metals on one substrate didn't: they were 0.44 eV off against 0.38, though 70% of those measured at 0.2 eV or more had the right sign. The works were compared with those of 62 pairs, mostly from liquid drops on ceramics or glass and then raised by 28% (the median by which the solid metals' calculated surface energies exceed their liquids' measured surface tensions), and were 0.76 J/m² too high on average, most of all on nitrides, SiC and diamond, and their differences were worse than predicting none (1.04 against 0.54 J/m²). The dipole is unchecked. Where two metals' barriers were calculated to differ by 0.65 eV or more, the measured difference was typically a third of that, so a ranking of metals is the calculation's, and may not hold in real contacts. The 25 electron barriers that were calculated at 0.6 eV or less, with 1.5 eV or more for holes, were 0.5 eV too low on average. About a fifth of the library was added after this comparison: most of its magnets, ordered alloys and semimetals, every crystal of over 24 atoms, and those with Pr, Nd or a noble gas. Eleven electron barriers with those metals, seven of them Cr's, were then 0.77 eV off, or 0.43 without Cr on BN, which was 2.2 eV too low. Three more were stopped unfinished.", "properties": {"electron barrier": {"bar": "missed, with an error in a change of substrate of 0.63 eV, against a bar of 0.40 and 1.31 for predicting no change", "least_change_taken_as_resolved": "0.65 eV"}, "hole barrier": {"bar": "missed, with an error in a change of substrate of 0.80 eV, against a bar of 0.40 and 1.71 for predicting no change", "least_change_taken_as_resolved": "0.8 eV"}}, "failed": {"a barrier's change between two metals on one substrate": "an error of 0.44 eV, against a bar of 0.40 and 0.38 for predicting no change", "work of separation": "an error in a change of 1.04 J/m², against a bar of 0.45 and 0.54 for predicting no change"}}, "known_limit": "Against measurements of liquid metals on crystals with a gap, this method's works of separation did worse than predicting no change. They are those of ideal, clean faces, and can be many times the measured ones, above all on diamond, SiC and nitrides.", "warnings": ["Nothing tests how far the two crystals would react in time, or whether this interface could be grown. Other faces, endings or oxygen contents can give very different values."], "caution": "Some of these results are doubtful; see the notes after them.", "substrate": {"formula": "ZnO", "space_group": "P6_3mc", "lattice_lengths_A": [3.232, 3.232, 5.202], "face": "(11-20)", "cells_in_the_ending": 1, "outer_planes_before_relaxing": "Zn₂O₂, Zn₂O₂ at 1.6 Å", "on_the_relaxed_bare_face": "each element's outermost atom lies at a depth of 0.0 Å for O and 0.2 Å for Zn", "hse06_gap_eV": 2.52, "r2scan_rvv10_gap_without_spin_orbit_coupling_eV": 1.19, "spin_orbit_coupling_included": true, "bare_ionisation_energy_eV": 7.15, "bare_electron_affinity_eV": 4.62}, "film": {"formula": "LaB6", "space_group": "Pm-3m", "lattice_lengths_A": [4.148, 4.148, 4.148], "face": "(111)", "cells_in_the_ending": 1, "outer_planes_before_relaxing": "B₃, La at 0.5 Å, B₃ at 1.0 Å, B₃ at 2.4 Å", "on_the_relaxed_bare_face": "each element's outermost atom lies at a depth of 0.0 Å for B and 0.5 Å for La", "note": "The lattice lengths are the unstrained crystal's, and the bare levels the strained film's.", "bare_work_function_eV": 3.91}, "fit": "2 cells of LaB₆(111) on 2 of ZnO(11-20), with [10-1] along [1-100], in 58.2 Å² and 182 atoms; the film is strained by +2.4% and −4.6% in the plane and +0.8% along its normal", "values": {"electron_barrier_eV": -0.09, "hole_barrier_eV": 2.61, "work_of_separation_J_per_m2": 1.41, "shortest_distance_across_A": 1.52, "interface_dipole_eV": -0.62}, "standard_errors": {"electron_barrier_eV": 0.2, "hole_barrier_eV": 0.2, "interface_dipole_eV": 0.2}, "definitions": {"electron_barrier_eV": "The substrate's conduction edge less the Fermi level.", "hole_barrier_eV": "The Fermi level less the substrate's valence edge.", "work_of_separation_J_per_m2": "The energy to part the interface into two relaxed slabs, with the film still strained.", "shortest_distance_across_A": "The shortest distance between an atom of the substrate and one of the film.", "interface_dipole_eV": "How far joining raises the film's levels against the substrate's, from where a common vacuum level puts them.", "standard_errors": "Rough allowances for tied endings, a field in a slab, charge in r²SCAN's bands or a semimetal's gap on the k-mesh. They aren't statistical, and leave out the method's own error."}, "search": ["the learned potential PET-MAD, with D3's dispersion, relaxed 32 placings, and has a work of separation of 1.58 J/m² for this one", "ZnO ends, before relaxing and in one cell of its face, in Zn₂O₂, Zn₂O₂ at 1.6 Å", "LaB₆ ends, before relaxing and in one cell of its face, in B₃, La at 0.5 Å, B₃ at 1.0 Å, B₃ at 2.4 Å"], "other_endings": [], "bonding": "shortest distance across 1.52 Å (B–O, the film's atom first); contacts within 1.17 times their covalent radii and 0.7 Å of both atoms' shortest: B–O 5.2 per nm² at 1.52–1.63 Å, B–Zn 6.9 per nm² at 2.12–2.20 Å, La–O 1.7 per nm² at 2.39 Å", "structure": {"cell_A": [[0.0, 5.598, 0.0], [-10.404, 0.0, 0.0], [0.0, 0.0, 48.0]], "symbols": "Zn Zn O O Zn Zn O O Zn Zn O O Zn Zn O O Zn Zn O O Zn Zn O O Zn Zn O O Zn Zn O O Zn Zn O O Zn Zn O O Zn Zn O O Zn Zn O O Zn Zn O O Zn Zn O O Zn Zn O O Zn Zn O O Zn Zn O O Zn Zn O O Zn Zn O O Zn Zn O O Zn Zn O O Zn Zn O O Zn Zn O O Zn Zn O O Zn Zn O O Zn Zn O O Zn Zn O O Zn Zn O O B B B La B B B B B B La B B B B B B La B B B B B B La B B B B B B La B B B B B B La B B B B B B La B B B B B B La B B B B B B La B B B B B B La B B B", "substrate_atoms": 112, "positions_from_the_learned_potential_A": [[-5.34, 0.71, 7.68], [-2.74, 4.9, 7.68], [-1.96, 0.98, 7.44], [-4.56, 4.63, 7.44], [-5.2, 3.69, 9.01], [-2.6, 1.91, 9.01], [-1.97, 3.76, 9.06], [-4.57, 1.84, 9.06], [-5.21, 0.92, 10.69], [-2.61, 4.68, 10.69], [-1.98, 0.95, 10.65], [-4.58, 4.65, 10.66], [-5.2, 3.73, 12.28], [-2.6, 1.87, 12.28], [-1.97, 3.73, 12.28], [-4.57, 1.87, 12.28], [-5.2, 0.93, 13.89], [-2.6, 4.66, 13.89], [-1.97, 0.93, 13.89], [-4.57, 4.66, 13.89], [-5.2, 3.73, 15.51], [-2.6, 1.87, 15.51], [-1.97, 3.73, 15.51], [-4.57, 1.87, 15.51], [-5.2, 0.93, 17.13], [-2.6, 4.66, 17.13], [-1.97, 0.93, 17.13], [-4.57, 4.66, 17.13], [-5.2, 3.73, 18.74], [-2.6, 1.87, 18.74], [-1.97, 3.73, 18.74], [-4.57, 1.87, 18.74], [-5.2, 0.93, 20.36], [-2.6, 4.66, 20.36], [-1.97, 0.93, 20.36], [-4.57, 4.66, 20.36], [-5.2, 3.73, 21.97], [-2.6, 1.87, 21.97], [-1.97, 3.73, 21.97], [-4.57, 1.87, 21.97], [-5.21, 0.93, 23.55], [-2.6, 4.66, 23.58], [-1.98, 0.93, 23.6], [-4.57, 4.67, 23.59], [-5.25, 3.73, 25.14], [-2.62, 1.9, 25.14], [-2.01, 3.76, 25.26], [-4.58, 1.88, 25.18], [-5.27, 0.95, 26.73], [-2.65, 4.72, 26.83], [-1.97, 0.97, 26.81], [-4.6, 4.72, 26.74], [-5.3, 3.97, 28.36], [-2.62, 1.98, 28.23], [-2.0, 3.91, 28.57], [-4.6, 1.97, 28.29], [-0.14, 0.71, 7.68], [-7.94, 4.9, 7.68], [-7.16, 0.98, 7.44], [-9.76, 4.63, 7.44], [-0.0, 3.69, 9.01], [-7.8, 1.91, 9.01], [-7.17, 3.76, 9.06], [-9.77, 1.84, 9.06], [-0.01, 0.92, 10.69], [-7.81, 4.68, 10.69], [-7.19, 0.95, 10.65], [-9.79, 4.65, 10.66], [-10.4, 3.73, 12.28], [-7.8, 1.87, 12.28], [-7.18, 3.73, 12.28], [-9.78, 1.87, 12.28], [-10.4, 0.93, 13.89], [-7.8, 4.66, 13.89], [-7.18, 0.93, 13.89], [-9.78, 4.66, 13.89], [-10.4, 3.73, 15.51], [-7.8, 1.87, 15.51], [-7.18, 3.73, 15.51], [-9.78, 1.87, 15.51], [-10.4, 0.93, 17.13], [-7.8, 4.66, 17.13], [-7.18, 0.93, 17.13], [-9.78, 4.66, 17.13], [-10.4, 3.73, 18.74], [-7.8, 1.87, 18.74], [-7.18, 3.73, 18.74], [-9.78, 1.87, 18.74], [-10.4, 0.93, 20.36], [-7.8, 4.66, 20.36], [-7.18, 0.93, 20.36], [-9.78, 4.66, 20.36], [-10.4, 3.73, 21.97], [-7.8, 1.87, 21.97], [-7.18, 3.73, 21.97], [-9.78, 1.87, 21.97], [-0.0, 0.94, 23.57], [-7.83, 4.65, 23.56], [-7.18, 0.9, 23.57], [-9.8, 4.66, 23.62], [-0.03, 3.74, 25.22], [-7.85, 1.84, 25.13], [-7.21, 3.68, 25.17], [-9.82, 1.87, 25.23], [-10.37, 0.95, 26.85], [-7.88, 4.53, 26.8], [-7.22, 0.79, 26.69], [-9.85, 4.66, 26.87], [-10.32, 3.95, 28.63], [-7.69, 1.57, 28.35], [-7.18, 3.48, 28.29], [-9.89, 1.98, 28.48], [-1.83, 5.28, 40.56], [-8.43, 3.28, 40.56], [-1.83, 1.27, 40.56], [-9.13, 0.48, 40.14], [-1.0, 4.12, 39.8], [-9.91, 3.28, 39.83], [-1.0, 2.43, 39.8], [-10.37, 2.43, 38.34], [-1.48, 3.28, 38.31], [-10.37, 4.13, 38.34], [-2.15, 0.48, 37.78], [-9.62, 1.34, 37.34], [-8.08, 0.48, 37.35], [-9.62, 5.22, 37.34], [-8.6, 5.23, 35.89], [-10.12, 0.47, 35.89], [-8.58, 1.34, 35.9], [-0.42, 3.28, 35.41], [-7.84, 4.14, 34.9], [-1.11, 0.48, 34.92], [-7.83, 2.42, 34.89], [-1.61, 5.21, 33.5], [-8.34, 3.28, 33.46], [-1.61, 1.33, 33.49], [-8.99, 0.48, 32.86], [-0.88, 4.12, 32.51], [-9.75, 3.26, 32.49], [-0.88, 2.4, 32.48], [-10.26, 2.41, 31.05], [-1.39, 3.26, 31.07], [-10.26, 4.15, 31.05], [-2.09, 0.38, 30.73], [-9.66, 1.41, 29.82], [-8.05, 0.51, 30.13], [-9.5, 5.31, 30.14], [-7.03, 2.48, 40.56], [-3.23, 0.48, 40.56], [-7.03, 4.07, 40.56], [-3.93, 3.28, 40.14], [-6.2, 1.32, 39.8], [-4.7, 0.48, 39.83], [-6.2, 5.23, 39.8], [-5.17, 5.23, 38.34], [-6.68, 0.48, 38.31], [-5.17, 1.33, 38.34], [-7.35, 3.28, 37.78], [-4.41, 4.14, 37.34], [-2.88, 3.28, 37.35], [-4.42, 2.42, 37.34], [-3.4, 2.43, 35.89], [-4.91, 3.26, 35.89], [-3.37, 4.14, 35.9], [-5.62, 0.48, 35.41], [-2.65, 1.35, 34.9], [-6.3, 3.28, 34.9], [-2.65, 5.23, 34.9], [-6.79, 2.45, 33.45], [-3.15, 0.49, 33.46], [-6.8, 4.18, 33.48], [-3.85, 3.3, 32.92], [-6.04, 1.39, 32.4], [-4.53, 0.53, 32.45], [-6.06, 5.27, 32.47], [-5.03, 5.17, 31.02], [-6.57, 0.5, 30.98], [-5.0, 1.31, 30.94], [-7.39, 3.38, 30.66], [-4.25, 4.0, 30.17], [-2.64, 3.41, 29.89], [-4.37, 2.33, 29.72]], "relaxed_positions_A": [[-5.34, 0.71, 7.68], [-2.74, 4.9, 7.68], [-1.96, 0.98, 7.44], [-4.56, 4.63, 7.44], [-5.2, 3.69, 9.01], [-2.6, 1.91, 9.01], [-1.97, 3.76, 9.06], [-4.57, 1.84, 9.06], [-5.21, 0.92, 10.69], [-2.61, 4.68, 10.69], [-1.98, 0.95, 10.65], [-4.58, 4.65, 10.66], [-5.2, 3.73, 12.28], [-2.6, 1.87, 12.28], [-1.97, 3.73, 12.28], [-4.57, 1.87, 12.28], [-5.2, 0.93, 13.89], [-2.6, 4.66, 13.89], [-1.97, 0.93, 13.89], [-4.57, 4.66, 13.89], [-5.2, 3.73, 15.51], [-2.6, 1.87, 15.51], [-1.97, 3.73, 15.51], [-4.57, 1.87, 15.51], [-5.2, 0.93, 17.13], [-2.6, 4.66, 17.13], [-1.97, 0.93, 17.13], [-4.57, 4.66, 17.13], [-5.2, 3.73, 18.74], [-2.6, 1.87, 18.74], [-1.97, 3.73, 18.74], [-4.57, 1.87, 18.74], [-5.2, 0.93, 20.36], [-2.6, 4.66, 20.36], [-1.97, 0.93, 20.36], [-4.57, 4.66, 20.36], [-5.2, 3.73, 21.97], [-2.6, 1.87, 21.97], [-1.97, 3.73, 21.97], [-4.57, 1.87, 21.97], [-5.21, 0.93, 23.57], [-2.6, 4.66, 23.59], [-1.98, 0.94, 23.59], [-4.57, 4.67, 23.57], [-5.24, 3.74, 25.16], [-2.63, 1.9, 25.15], [-2.01, 3.77, 25.27], [-4.59, 1.89, 25.17], [-5.27, 0.97, 26.77], [-2.65, 4.74, 26.86], [-1.94, 0.99, 26.8], [-4.59, 4.73, 26.73], [-5.27, 3.96, 28.35], [-2.54, 2.05, 28.21], [-2.0, 4.02, 28.64], [-4.55, 2.0, 28.25], [-0.14, 0.71, 7.68], [-7.94, 4.9, 7.68], [-7.16, 0.98, 7.44], [-9.76, 4.63, 7.44], [-0.0, 3.69, 9.01], [-7.8, 1.91, 9.01], [-7.17, 3.76, 9.06], [-9.77, 1.84, 9.06], [-0.01, 0.92, 10.69], [-7.81, 4.68, 10.69], [-7.19, 0.95, 10.65], [-9.79, 4.65, 10.66], [-10.4, 3.73, 12.28], [-7.8, 1.87, 12.28], [-7.18, 3.73, 12.28], [-9.78, 1.87, 12.28], [-10.4, 0.93, 13.89], [-7.8, 4.66, 13.89], [-7.18, 0.93, 13.89], [-9.78, 4.66, 13.89], [-10.4, 3.73, 15.51], [-7.8, 1.87, 15.51], [-7.18, 3.73, 15.51], [-9.78, 1.87, 15.51], [-10.4, 0.93, 17.13], [-7.8, 4.66, 17.13], [-7.18, 0.93, 17.13], [-9.78, 4.66, 17.13], [-10.4, 3.73, 18.74], [-7.8, 1.87, 18.74], [-7.18, 3.73, 18.74], [-9.78, 1.87, 18.74], [-10.4, 0.93, 20.36], [-7.8, 4.66, 20.36], [-7.18, 0.93, 20.36], [-9.78, 4.66, 20.36], [-10.4, 3.73, 21.97], [-7.8, 1.87, 21.97], [-7.18, 3.73, 21.97], [-9.78, 1.87, 21.97], [-0.0, 0.94, 23.58], [-7.83, 4.65, 23.58], [-7.18, 0.9, 23.56], [-9.81, 4.66, 23.61], [-0.03, 3.74, 25.22], [-7.83, 1.83, 25.14], [-7.2, 3.68, 25.16], [-9.8, 1.88, 25.21], [-10.35, 0.96, 26.85], [-7.87, 4.52, 26.82], [-7.22, 0.78, 26.69], [-9.84, 4.67, 26.84], [-10.31, 3.98, 28.63], [-7.75, 1.58, 28.34], [-7.16, 3.46, 28.28], [-9.88, 2.0, 28.46], [-1.84, 5.28, 40.6], [-8.44, 3.28, 40.61], [-1.84, 1.28, 40.61], [-9.15, 0.48, 40.18], [-1.01, 4.12, 39.85], [-9.92, 3.28, 39.87], [-1.01, 2.43, 39.85], [-10.38, 2.43, 38.38], [-1.49, 3.28, 38.36], [-10.38, 4.13, 38.38], [-2.16, 0.48, 37.83], [-9.63, 1.34, 37.38], [-8.09, 0.48, 37.4], [-9.63, 5.22, 37.39], [-8.61, 5.23, 35.94], [-10.13, 0.47, 35.93], [-8.59, 1.34, 35.95], [-0.43, 3.28, 35.46], [-7.85, 4.15, 34.95], [-1.11, 0.48, 34.98], [-7.83, 2.41, 34.93], [-1.6, 5.19, 33.55], [-8.33, 3.28, 33.5], [-1.59, 1.33, 33.53], [-9.0, 0.47, 32.95], [-0.86, 4.1, 32.56], [-9.71, 3.25, 32.54], [-0.85, 2.38, 32.52], [-10.25, 2.4, 31.07], [-1.38, 3.25, 31.11], [-10.23, 4.16, 31.11], [-2.02, 0.36, 30.74], [-9.64, 1.39, 29.85], [-8.03, 0.53, 30.17], [-9.49, 5.31, 30.17], [-7.05, 2.48, 40.6], [-3.24, 0.48, 40.61], [-7.04, 4.08, 40.61], [-3.94, 3.28, 40.18], [-6.21, 1.32, 39.85], [-4.71, 0.48, 39.87], [-6.21, 5.23, 39.85], [-5.18, 5.23, 38.38], [-6.7, 0.48, 38.36], [-5.18, 1.33, 38.38], [-7.36, 3.28, 37.83], [-4.43, 4.14, 37.38], [-2.89, 3.28, 37.4], [-4.43, 2.42, 37.39], [-3.41, 2.43, 35.94], [-4.92, 3.27, 35.93], [-3.38, 4.14, 35.95], [-5.63, 0.49, 35.46], [-2.64, 1.35, 34.95], [-6.3, 3.28, 34.96], [-2.65, 5.22, 34.95], [-6.78, 2.45, 33.5], [-3.13, 0.49, 33.49], [-6.8, 4.19, 33.54], [-3.86, 3.31, 33.01], [-6.01, 1.4, 32.46], [-4.49, 0.52, 32.49], [-6.05, 5.28, 32.53], [-5.01, 5.14, 31.1], [-6.56, 0.51, 31.03], [-4.96, 1.31, 30.96], [-7.33, 3.4, 30.66], [-4.29, 3.96, 30.23], [-2.66, 3.33, 29.95], [-4.25, 2.29, 29.72]], "largest_force_eV_per_A": 0.064}, "notes_on_the_results": {"warnings": ["The Fermi level has reached r²SCAN's own conduction band, whose carriers hold it back, so the barriers are less sure. The edges are read just behind the relaxed atoms.", "A negative barrier's size isn't reliable, since the edges were corrected after the charge had settled, and the k-mesh misses the band's extremum. It means that there is little or no barrier, and that the other is about the gap."]}, "run_times": ["structure search with the learned potential PET-MAD and D3 (182 atoms): 432 s on 16 vCPUs (AMD EPYC).", "r²SCAN+rVV10 potentials and edges of a bulk crystal in our DFT code (4 atoms): 4 s on 16 vCPUs (AMD EPYC).", "HSE06 band edges of a bulk crystal in our DFT code (4 atoms): 13 s on 16 vCPUs (Intel Xeon).", "r²SCAN+rVV10 relaxation of a slab in our DFT code, 3 runs (70 to 182 atoms): 96 to 462 s each on 16 vCPUs (AMD EPYC, Intel Xeon).", "r²SCAN+rVV10 single point of a slab in our DFT code (182 atoms): 297 s on 60 vCPUs (Intel Xeon).", "r²SCAN+rVV10 single point of a slab in our DFT code, 2 runs (70 to 112 atoms): 19 to 147 s each on 16 vCPUs (AMD EPYC)."]}